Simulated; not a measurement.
{"series": "The (10-13) twin boundary in WC type crystals", "what_changes": "the crystal", "about": "These values are gathered from the members' own records, and the series may have further members that aren't given here. A pair of members is compared in the methods that have both. The methods disagree on it if two put it in opposite orders, each by more than any stated margin, and it's otherwise too close to tell if one is within that margin. Signs are counted likewise. A percentage is null where the mean size is within the margin. Agreement between methods doesn't show that they're right.", "quantities": [{"quantity": "the boundary's energy, in J/m²", "methods_and_checks": [{"for": ["MoP"], "about": "DFT at 0 K in the DFT code, on the lowest form that a search with potentials found, but for any that was set aside. r²SCAN relaxed it, and PBEsol and RPBE are single points, scaled to their own bulk volumes. The boundary has the crystal's own composition. The parted faces keep the boundary's repeat, with no larger reconstruction, and may keep part of the boundary. A larger repeat or a further search may find a weaker cut. Our energies of conducting compounds' boundaries have no lab check, as we found no usable measurement."}, {"for": ["TaN", "WC"], "about": "DFT at 0 K in the DFT code, on the lowest form that a search with potentials found, but for any that was set aside. r²SCAN relaxed it, and PBEsol and RPBE are single points, scaled to their own bulk volumes. The boundary has the crystal's own composition. The parted faces keep the boundary's repeat, or a small multiple of it, with no larger reconstruction, and may keep part of the boundary. A larger repeat or a further search may find a weaker cut. Our energies of conducting compounds' boundaries have no lab check, as we found no usable measurement."}], "members": [{"member": "MoP", "r²SCAN": 1.444, "PBEsol": 1.474, "RPBE": 1.274}, {"member": "TaN", "r²SCAN": 2.234, "PBEsol": 2.233, "RPBE": 1.903}, {"member": "WC", "r²SCAN": 2.813, "PBEsol": 2.776, "RPBE": 2.585}], "agreement": {"margin": 0.02, "all methods": {"on_each_member's_sign": {"agree": 3, "disagree": 0}, "on_each_pair's_order": {"agree": 3, "disagree": 0}}, "PBEsol against r²SCAN": {"on_each_member's_sign": {"agree": 3, "disagree": 0}, "on_each_pair's_order": {"agree": 3, "disagree": 0}, "mean_difference": -0.00267, "mean_absolute_difference_as_percent_of_the_mean_size": 1.0, "mean_absolute_difference_in_changes_between_members_as_percent_of_their_mean_size": 4.9}, "RPBE against r²SCAN": {"on_each_member's_sign": {"agree": 3, "disagree": 0}, "on_each_pair's_order": {"agree": 3, "disagree": 0}, "mean_difference": -0.243, "mean_absolute_difference_as_percent_of_the_mean_size": 11.2, "mean_absolute_difference_in_changes_between_members_as_percent_of_their_mean_size": 11.8}}}, {"quantity": "the work of separation, in J/m²", "methods_and_checks": [{"for": ["MoP"], "about": "DFT at 0 K in the DFT code, on the lowest form that a search with potentials found, but for any that was set aside. r²SCAN relaxed it, and PBEsol and RPBE are single points, scaled to their own bulk volumes. The boundary has the crystal's own composition. The parted faces keep the boundary's repeat, with no larger reconstruction, and may keep part of the boundary. A larger repeat or a further search may find a weaker cut. Our energies of conducting compounds' boundaries have no lab check, as we found no usable measurement."}, {"for": ["TaN", "WC"], "about": "DFT at 0 K in the DFT code, on the lowest form that a search with potentials found, but for any that was set aside. r²SCAN relaxed it, and PBEsol and RPBE are single points, scaled to their own bulk volumes. The boundary has the crystal's own composition. The parted faces keep the boundary's repeat, or a small multiple of it, with no larger reconstruction, and may keep part of the boundary. A larger repeat or a further search may find a weaker cut. Our energies of conducting compounds' boundaries have no lab check, as we found no usable measurement."}], "members": [{"member": "MoP", "r²SCAN": 3.49, "PBEsol": 3.91, "RPBE": 2.86}, {"member": "TaN", "r²SCAN": 4.21, "PBEsol": 4.48, "RPBE": 3.33}, {"member": "WC", "r²SCAN": 6.04, "PBEsol": 6.62, "RPBE": 5.18}], "agreement": {"margin": 0.04, "all methods": {"on_each_member's_sign": {"agree": 3, "disagree": 0}, "on_each_pair's_order": {"agree": 3, "disagree": 0}}, "PBEsol against r²SCAN": {"on_each_member's_sign": {"agree": 3, "disagree": 0}, "on_each_pair's_order": {"agree": 3, "disagree": 0}, "mean_difference": 0.423, "mean_absolute_difference_as_percent_of_the_mean_size": 9.2, "mean_absolute_difference_in_changes_between_members_as_percent_of_their_mean_size": 12.2}, "RPBE against r²SCAN": {"on_each_member's_sign": {"agree": 3, "disagree": 0}, "on_each_pair's_order": {"agree": 3, "disagree": 0}, "mean_difference": -0.79, "mean_absolute_difference_as_percent_of_the_mean_size": 17.2, "mean_absolute_difference_in_changes_between_members_as_percent_of_their_mean_size": 9.8}}}, {"quantity": "the excess volume, in Å³/Å²", "methods_and_checks": [{"for": ["MoP"], "about": "DFT at 0 K in the DFT code, on the lowest form that a search with potentials found, but for any that was set aside. r²SCAN relaxed it, and PBEsol and RPBE are single points, scaled to their own bulk volumes. The boundary has the crystal's own composition. The parted faces keep the boundary's repeat, with no larger reconstruction, and may keep part of the boundary. A larger repeat or a further search may find a weaker cut. Our energies of conducting compounds' boundaries have no lab check, as we found no usable measurement."}, {"for": ["TaN", "WC"], "about": "DFT at 0 K in the DFT code, on the lowest form that a search with potentials found, but for any that was set aside. r²SCAN relaxed it, and PBEsol and RPBE are single points, scaled to their own bulk volumes. The boundary has the crystal's own composition. The parted faces keep the boundary's repeat, or a small multiple of it, with no larger reconstruction, and may keep part of the boundary. A larger repeat or a further search may find a weaker cut. Our energies of conducting compounds' boundaries have no lab check, as we found no usable measurement."}], "members": [{"member": "MoP", "r²SCAN": 0.39}, {"member": "TaN", "r²SCAN": 0.31}, {"member": "WC", "r²SCAN": 0.07}]}]}